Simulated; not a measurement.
{"formula": "LuCrOS2", "space_group": "C2/m", "property": "Bader charges", "method": {"name": "r²SCAN, with Bader's analysis of the density", "program": "our DFT code", "known_error": "In our tests on over 100 crystals, our DFT code's and VASP's mean charges of an element differed by 0.01 e in the median, and by about 0.3 e at most, in perchlorates, where our DFT code's match a calculation with all the electrons."}, "notes": ["Sites are numbered by element in the order of the structure's list, and are given only where an element's atoms differ by 0.05 e or more.", "A Bader charge is not an oxidation state: in a salt it's usually smaller, and in an alloy it also counts how the atoms share the space.", "Our own script averages the atoms' charges, and gives any maximum of the density on a bond between two like atoms of a non-metal or metalloid to those atoms.", "The remaining notes are on the crystal's structure and ground state.", "r²SCAN can choose the wrong magnetic order, or give one to a crystal that really has none."], "caution": "The crystal's structure or ground state is in some doubt; see the notes after the results.", "values": {"mean_charges_e": {"Lu": 2.12, "Cr": 1.48, "O": -1.36, "S": -1.11}, "charges_of_unlike_sites_e": {"Cr1": 1.39, "Cr2": 1.56}, "mean_basin_volumes_Å3": {"Lu": 12.6, "Cr": 9.1, "O": 11.7, "S": 21.6}}, "structure": {"cell": {"a": 11.324, "b": 3.524, "c": 7.69, "beta": 91.54}, "sites": [["Lu", "4i", 0.2382, 0, 0.2989], ["Cr", "2a", 0, 0, 0], ["Cr", "2d", 0, 0.5, 0.5], ["O", "4i", 0.3317, 0, 0.5649], ["S", "4i", 0.0544, 0, 0.7019], ["S", "4i", 0.3581, 0, 0.9638]], "relaxed_in": "r²SCAN", "starting_structure": "a guess, made by putting other elements into another crystal's structure, and relaxing or resizing it with learned potentials"}, "ground_state": {"method": "r²SCAN", "program": "our DFT code", "energy_above_hull_meV_per_atom": 53, "magnetic_order": "ferromagnetic"}, "notes_on_the_results": {"notes": ["The remaining notes are on the crystal's structure and ground state.", "Without a U, the gap in r²SCAN of a compound with moments on an open d shell can be several times too narrow."]}, "run_times": {"this_property": ["Our DFT code, r²SCAN single point with Bader charges (10 atoms, 384 k-points, spin-polarised): 75 s on 16 vCPUs (Intel Xeon)."]}}